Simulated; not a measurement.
{"series": "Thermal ALD on C54-TiSi₂(111) with SiH3CH3", "what_changes": "the metal's precursor", "about": "These values are gathered from the members' own records, and the series may have further members that aren't given here. A pair of members is compared in the methods that have both. The methods disagree on it if two put it in opposite orders, each by more than any stated margin, and it's otherwise too close to tell if one is within that margin. Signs are counted likewise. A percentage is null where the mean size is within the margin. Agreement between methods doesn't show that they're right.", "quantities": [{"quantity": "the lowest temperature at which the precursor by itself goes on depositing its metal, or a carbide, nitride, oxide or phosphide of it, in K", "methods_and_checks": ["Our own mean-field simulations of thermal ALD on one face of the film, every 25 °C from 50 to 650 °C, with rate constants from plane-wave DFT: rev-vdW-DF2's structures and vibrations, and each functional's single points. Doses are 10 Pa of the precursor for 2 s and 100 Pa of each co-reactant for 10 s. optB88-vdW is close kin to rev-vdW-DF2, and RPBE has no dispersion, which can give a molecule a false barrier to landing. The model has only the film's own surface and buries free carbon only where a quantity says so, so it can miss the decomposition that ends a real window. It assumes that by-products never return, so that an uphill cycle can run, that a dose of Si or B limits itself, and that just one layer of a compound film can react in a cycle, and mixes freely. It also assumes that H and a co-reactant's own species don't crowd the precursor's, though in DFT's layers they do. Many windows rest on that, so a note gives rev-vdW-DF2's value with shared crowding where it differs. Each cycle has its own list of steps, whose choice can change a carbon-bearing precursor's growth hundreds of times, and decide whether there is any. A full layer can jam, since a step's products need their whole size in it, which can give a false lack of growth. Growth can be very sensitive to those sizes: making one residue 7% smaller cut one cycle's a hundredfold, and giving fragments that differ only in H their own sizes, in place of one, moved some onsets by over 200 K, in several functionals alike. Growth counts as the film's where it's near its composition, the precursor doesn't go on depositing with its residues, and no one foreign solid stays favoured, with over one atom a nm² of its foreign elements on the face, through all the doses (in unlimited growth, the precursor's) of the last cycle, or of most of the last ones where they swing. One usually is after some dose, so a real film may be impure. Growth doesn't count as self-limited where a longer dose of the precursor, or of a co-reactant with Al or Zn, was found to raise the deposit steeply, to several layers. All four functionals put every checked deposition from a halide, a carbonyl or RuO4 too far uphill, by about half of its enthalpy's mean size, so a lack of growth, or etching, may be false even where they agree. This model missed our pass mark against published processes (70% of each outcome right, and temperatures within 50 K, better than guessing their median and 75% in order). So did an earlier version, whose cases guided its changes. It ran at its own doses, on flat faces, and is fitted to no case, but wasn't built blind to any. Growth counted, self-limited or not, at any temperature that the paper tried, unless one foreign solid stayed favoured. The figures are rev-vdW-DF2's. Its new cases are too few for a pass. Of 6 processes that grew the metal, it grew it in 3, but all of those are just old cases with one more dose. In 6 that grew an oxide or a nitride, it grew no metal, but nothing else either. For 7 precursors, its temperatures of decomposition were a mean 219 K from the published ones (42% of the absolute temperature; +162 K with its sign), or 120 K (23%; +40 K) if their carbon can become graphite, against 85 K for guessing their median. Many of the published ones are only upper bounds, and one is disputed. On the old cases, which are no test of the changes, it grew the metal in 19 of the 24 that did (RPBE in 4, and rev-vdW-DF2 in 2 if every adsorbate crowds every other), and wrongly in 3 of the 11 that didn't. It was off by 78 K (16%; +58 K) in 18 lowest reported temperatures of growth, against 47 K for guessing, and by 267 K (50%; +255 K) in 8 of decomposition, or 126 K (24%; +37 K) with graphite, against 86 K. Temperatures outside 50 to 650 °C count as those ends, and without graphite 9 of the 15 precursors didn't decompose below 650 °C. Most of the processes that grew the metal burn the ligands of Ru, Rh or Ir, and none confirms the model's growth from a chloride, or of a silicide or an aluminide. The model also missed our pass mark on published processes for Co, Cu, Ni, Pt, W and four nitrides, with no silicide or aluminide among them. They were listed beforehand, but the model was then changed after runs on closely related cycles, and a few weren't calculated. In rev-vdW-DF2 it grew the metal in 13 of 15 that did (7 if every adsorbate crowds every other, and 4 in RPBE), though two of those were only a Cu precursor's own decomposition. The count stayed at 13 until more of nitrogen's steps were added, which made it 14, but that came after these results had been seen, so the gain is no test. It grew the metal in just 2 of 12 more that had been set aside as poorer tests. It grew a conducting nitride in 2 of 10 that did, and only from 450 °C. Of 28 that gave an oxide, another nitride or nothing, it wrongly grew the conductor in 11 (4 with that crowding), and nothing in 14. With O₂ or O₃ as the only co-reactant, all 12 processes of Co, Cu, Ni and W really gave oxides, but it gave the metal in 7. It was off by a mean 122 K (23% of the absolute temperature; +89 K with its sign) in 11 lowest reported temperatures of growth, most of all on the nitrides, against 79 K for guessing their median. In 11 temperatures of decomposition, many only bounds and none on Cu or Ni, it was off by 264 K (51%; +264 K), or 135 K (26%; +84 K) with graphite, against 66 K. Those figures count as 650 °C the 2 that didn't grow below that, and the 7 that didn't decompose (1 with graphite)."], "members": [{"member": "Ti(C6H6)2", "note": "No temperature can be given in rev-vdW-DF2, r²SCAN+rVV10, optB88-vdW and RPBE. The precursor's carbon has no sink in the model's main runs, so any that stays shuts the face, and limits the growth by assumption. A lack of deposition by the precursor alone, or a window's upper end, is therefore no sign that it's stable. In the other limit, if its carbon can also become graphite with no barrier, which may be too easy, the precursor alone first goes on depositing at 425 °C in rev-vdW-DF2. Only bare C atoms and chains become graphite, so any other fragments can jam the face, and delay that by over 100 K."}, {"member": "Ti(CH3)2Cp2", "note": "No temperature can be given in rev-vdW-DF2, r²SCAN+rVV10, optB88-vdW and RPBE. The precursor's carbon has no sink in the model's main runs, so any that stays shuts the face, and limits the growth by assumption. A lack of deposition by the precursor alone, or a window's upper end, is therefore no sign that it's stable. In the other limit, if its carbon can also become graphite with no barrier, which may be too easy, the precursor alone first goes on depositing at 475 °C in rev-vdW-DF2. Only bare C atoms and chains become graphite, so any other fragments can jam the face, and delay that by over 100 K."}, {"member": "Ti(CH3)Cl3", "note": "No temperature can be given in rev-vdW-DF2, r²SCAN+rVV10, optB88-vdW and RPBE. The precursor's carbon has no sink in the model's main runs, so any that stays shuts the face, and limits the growth by assumption. A lack of deposition by the precursor alone, or a window's upper end, is therefore no sign that it's stable. In the other limit, if its carbon can also become graphite with no barrier, which may be too easy, the precursor alone first goes on depositing at 200 °C in rev-vdW-DF2. Only bare C atoms and chains become graphite, so any other fragments can jam the face, and delay that by over 100 K. Near or below the simulated amounts of C*, DFT's layers rebuild the face or react, so their saturation is unsure, and a real face may go on reacting."}, {"member": "Ti(CH3CH(CH3)O)4", "note": "No temperature can be given in rev-vdW-DF2, r²SCAN+rVV10, optB88-vdW and RPBE. The precursor's carbon has no sink in the model's main runs, so any that stays shuts the face, and limits the growth by assumption. A lack of deposition by the precursor alone, or a window's upper end, is therefore no sign that it's stable. In the other limit, if its carbon can also become graphite with no barrier, which may be too easy, the precursor alone first goes on depositing at 650 °C in rev-vdW-DF2. Only bare C atoms and chains become graphite, so any other fragments can jam the face, and delay that by over 100 K. Near or below the simulated amounts of O*, DFT's layers rebuild the face or react, so their saturation is unsure, and a real face may go on reacting."}, {"member": "Ti(N(CH3)2)2Cl2", "note": "No temperature can be given in RPBE. Any metal from the precursor by itself grows at this compound face's rates, though it would soon cover the face, so such growth may be false. The precursor's carbon has no sink in the model's main runs, so any that stays shuts the face, and limits the growth by assumption. A lack of deposition by the precursor alone, or a window's upper end, is therefore no sign that it's stable. In the other limit, if its carbon can also become graphite with no barrier, which may be too easy, the precursor alone first goes on depositing at 225 °C in rev-vdW-DF2. Only bare C atoms and chains become graphite, so any other fragments can jam the face, and delay that by over 100 K.", "rev-vdW-DF2": 523.0, "r²SCAN+rVV10": 573.0, "optB88-vdW": 548.0}, {"member": "Ti(N(CH3)2)3Cp", "note": "No temperature can be given in rev-vdW-DF2, r²SCAN+rVV10, optB88-vdW and RPBE. The precursor's carbon has no sink in the model's main runs, so any that stays shuts the face, and limits the growth by assumption. A lack of deposition by the precursor alone, or a window's upper end, is therefore no sign that it's stable. In the other limit, if its carbon can also become graphite with no barrier, which may be too easy, the precursor alone first goes on depositing at 575 °C in rev-vdW-DF2. Only bare C atoms and chains become graphite, so any other fragments can jam the face, and delay that by over 100 K."}, {"member": "Ti(N(CH3)2)4", "note": "No temperature can be given in RPBE. With shared crowding, 448 K. Any metal from the precursor by itself grows at this compound face's rates, though it would soon cover the face, so such growth may be false. The precursor's carbon has no sink in the model's main runs, so any that stays shuts the face, and limits the growth by assumption. A lack of deposition by the precursor alone, or a window's upper end, is therefore no sign that it's stable. In the other limit, if its carbon can also become graphite with no barrier, which may be too easy, the precursor alone first goes on depositing at 150 °C in rev-vdW-DF2. Only bare C atoms and chains become graphite, so any other fragments can jam the face, and delay that by over 100 K.", "rev-vdW-DF2": 523.0, "r²SCAN+rVV10": 523.0}, {"member": "TiBr4", "note": "None up to 923 K in rev-vdW-DF2, r²SCAN+rVV10, optB88-vdW and RPBE."}, {"member": "TiCl4", "note": "None up to 923 K in rev-vdW-DF2, r²SCAN+rVV10, optB88-vdW and RPBE."}, {"member": "TiCpCl3", "note": "No temperature can be given in rev-vdW-DF2, r²SCAN+rVV10, optB88-vdW and RPBE. The precursor's carbon has no sink in the model's main runs, so any that stays shuts the face, and limits the growth by assumption. A lack of deposition by the precursor alone, or a window's upper end, is therefore no sign that it's stable. In the other limit, if its carbon can also become graphite with no barrier, which may be too easy, the precursor alone first goes on depositing at 475 °C in rev-vdW-DF2. Only bare C atoms and chains become graphite, so any other fragments can jam the face, and delay that by over 100 K."}, {"member": "TiF4", "note": "None up to 923 K in rev-vdW-DF2, r²SCAN+rVV10, optB88-vdW and RPBE. TiF3 leaves as fast as its vapour pressure in the model allows at 375 to 400 °C in r²SCAN+rVV10; 325 to 350 °C in optB88-vdW. That rate is an upper bound, and the pressure can be several powers of ten off, so any etching, onset or end of growth there is unsure."}, {"member": "TiI4", "note": "None up to 923 K in rev-vdW-DF2, r²SCAN+rVV10, optB88-vdW and RPBE."}]}, {"quantity": "the lowest temperature at which one dose of the precursor by itself leaves a C atom a nm² in broken ligands, in K", "methods_and_checks": ["Our own mean-field simulations of thermal ALD on one face of the film, every 25 °C from 50 to 650 °C, with rate constants from plane-wave DFT: rev-vdW-DF2's structures and vibrations, and each functional's single points. Doses are 10 Pa of the precursor for 2 s and 100 Pa of each co-reactant for 10 s. optB88-vdW is close kin to rev-vdW-DF2, and RPBE has no dispersion, which can give a molecule a false barrier to landing. The model has only the film's own surface and buries free carbon only where a quantity says so, so it can miss the decomposition that ends a real window. It assumes that by-products never return, so that an uphill cycle can run, that a dose of Si or B limits itself, and that just one layer of a compound film can react in a cycle, and mixes freely. It also assumes that H and a co-reactant's own species don't crowd the precursor's, though in DFT's layers they do. Many windows rest on that, so a note gives rev-vdW-DF2's value with shared crowding where it differs. Each cycle has its own list of steps, whose choice can change a carbon-bearing precursor's growth hundreds of times, and decide whether there is any. A full layer can jam, since a step's products need their whole size in it, which can give a false lack of growth. Growth can be very sensitive to those sizes: making one residue 7% smaller cut one cycle's a hundredfold, and giving fragments that differ only in H their own sizes, in place of one, moved some onsets by over 200 K, in several functionals alike. Growth counts as the film's where it's near its composition, the precursor doesn't go on depositing with its residues, and no one foreign solid stays favoured, with over one atom a nm² of its foreign elements on the face, through all the doses (in unlimited growth, the precursor's) of the last cycle, or of most of the last ones where they swing. One usually is after some dose, so a real film may be impure. Growth doesn't count as self-limited where a longer dose of the precursor, or of a co-reactant with Al or Zn, was found to raise the deposit steeply, to several layers. All four functionals put every checked deposition from a halide, a carbonyl or RuO4 too far uphill, by about half of its enthalpy's mean size, so a lack of growth, or etching, may be false even where they agree. This model missed our pass mark against published processes (70% of each outcome right, and temperatures within 50 K, better than guessing their median and 75% in order). So did an earlier version, whose cases guided its changes. It ran at its own doses, on flat faces, and is fitted to no case, but wasn't built blind to any. Growth counted, self-limited or not, at any temperature that the paper tried, unless one foreign solid stayed favoured. The figures are rev-vdW-DF2's. Its new cases are too few for a pass. Of 6 processes that grew the metal, it grew it in 3, but all of those are just old cases with one more dose. In 6 that grew an oxide or a nitride, it grew no metal, but nothing else either. For 7 precursors, its temperatures of decomposition were a mean 219 K from the published ones (42% of the absolute temperature; +162 K with its sign), or 120 K (23%; +40 K) if their carbon can become graphite, against 85 K for guessing their median. Many of the published ones are only upper bounds, and one is disputed. On the old cases, which are no test of the changes, it grew the metal in 19 of the 24 that did (RPBE in 4, and rev-vdW-DF2 in 2 if every adsorbate crowds every other), and wrongly in 3 of the 11 that didn't. It was off by 78 K (16%; +58 K) in 18 lowest reported temperatures of growth, against 47 K for guessing, and by 267 K (50%; +255 K) in 8 of decomposition, or 126 K (24%; +37 K) with graphite, against 86 K. Temperatures outside 50 to 650 °C count as those ends, and without graphite 9 of the 15 precursors didn't decompose below 650 °C. Most of the processes that grew the metal burn the ligands of Ru, Rh or Ir, and none confirms the model's growth from a chloride, or of a silicide or an aluminide. The model also missed our pass mark on published processes for Co, Cu, Ni, Pt, W and four nitrides, with no silicide or aluminide among them. They were listed beforehand, but the model was then changed after runs on closely related cycles, and a few weren't calculated. In rev-vdW-DF2 it grew the metal in 13 of 15 that did (7 if every adsorbate crowds every other, and 4 in RPBE), though two of those were only a Cu precursor's own decomposition. The count stayed at 13 until more of nitrogen's steps were added, which made it 14, but that came after these results had been seen, so the gain is no test. It grew the metal in just 2 of 12 more that had been set aside as poorer tests. It grew a conducting nitride in 2 of 10 that did, and only from 450 °C. Of 28 that gave an oxide, another nitride or nothing, it wrongly grew the conductor in 11 (4 with that crowding), and nothing in 14. With O₂ or O₃ as the only co-reactant, all 12 processes of Co, Cu, Ni and W really gave oxides, but it gave the metal in 7. It was off by a mean 122 K (23% of the absolute temperature; +89 K with its sign) in 11 lowest reported temperatures of growth, most of all on the nitrides, against 79 K for guessing their median. In 11 temperatures of decomposition, many only bounds and none on Cu or Ni, it was off by 264 K (51%; +264 K), or 135 K (26%; +84 K) with graphite, against 66 K. Those figures count as 650 °C the 2 that didn't grow below that, and the 7 that didn't decompose (1 with graphite)."], "members": [{"member": "Ti(C6H6)2", "note": "None up to 923 K in RPBE. Perhaps lower in rev-vdW-DF2, r²SCAN+rVV10 and optB88-vdW. The precursor's carbon has no sink in the model's main runs, so any that stays shuts the face, and limits the growth by assumption. A lack of deposition by the precursor alone, or a window's upper end, is therefore no sign that it's stable. In the other limit, if its carbon can also become graphite with no barrier, which may be too easy, the precursor alone first goes on depositing at 425 °C in rev-vdW-DF2. Only bare C atoms and chains become graphite, so any other fragments can jam the face, and delay that by over 100 K.", "rev-vdW-DF2": 323.0, "r²SCAN+rVV10": 323.0, "optB88-vdW": 323.0}, {"member": "Ti(CH3)2Cp2", "note": "None up to 923 K in RPBE. Perhaps lower in rev-vdW-DF2, r²SCAN+rVV10 and optB88-vdW. The precursor's carbon has no sink in the model's main runs, so any that stays shuts the face, and limits the growth by assumption. A lack of deposition by the precursor alone, or a window's upper end, is therefore no sign that it's stable. In the other limit, if its carbon can also become graphite with no barrier, which may be too easy, the precursor alone first goes on depositing at 475 °C in rev-vdW-DF2. Only bare C atoms and chains become graphite, so any other fragments can jam the face, and delay that by over 100 K.", "rev-vdW-DF2": 323.0, "r²SCAN+rVV10": 323.0, "optB88-vdW": 323.0}, {"member": "Ti(CH3)Cl3", "note": "None up to 923 K in RPBE. Perhaps lower in rev-vdW-DF2, r²SCAN+rVV10 and optB88-vdW. The precursor's carbon has no sink in the model's main runs, so any that stays shuts the face, and limits the growth by assumption. A lack of deposition by the precursor alone, or a window's upper end, is therefore no sign that it's stable. In the other limit, if its carbon can also become graphite with no barrier, which may be too easy, the precursor alone first goes on depositing at 200 °C in rev-vdW-DF2. Only bare C atoms and chains become graphite, so any other fragments can jam the face, and delay that by over 100 K. Near or below the simulated amounts of C*, DFT's layers rebuild the face or react, so their saturation is unsure, and a real face may go on reacting.", "rev-vdW-DF2": 323.0, "r²SCAN+rVV10": 323.0, "optB88-vdW": 323.0}, {"member": "Ti(CH3CH(CH3)O)4", "note": "None up to 923 K in RPBE. With shared crowding, 398 K. The precursor's carbon has no sink in the model's main runs, so any that stays shuts the face, and limits the growth by assumption. A lack of deposition by the precursor alone, or a window's upper end, is therefore no sign that it's stable. In the other limit, if its carbon can also become graphite with no barrier, which may be too easy, the precursor alone first goes on depositing at 650 °C in rev-vdW-DF2. Only bare C atoms and chains become graphite, so any other fragments can jam the face, and delay that by over 100 K. Near or below the simulated amounts of O*, DFT's layers rebuild the face or react, so their saturation is unsure, and a real face may go on reacting.", "rev-vdW-DF2": 373.0, "r²SCAN+rVV10": 398.0, "optB88-vdW": 398.0}, {"member": "Ti(N(CH3)2)2Cl2", "note": "None up to 923 K in RPBE. With shared crowding, 398 K. Any metal from the precursor by itself grows at this compound face's rates, though it would soon cover the face, so such growth may be false. The precursor's carbon has no sink in the model's main runs, so any that stays shuts the face, and limits the growth by assumption. A lack of deposition by the precursor alone, or a window's upper end, is therefore no sign that it's stable. In the other limit, if its carbon can also become graphite with no barrier, which may be too easy, the precursor alone first goes on depositing at 225 °C in rev-vdW-DF2. Only bare C atoms and chains become graphite, so any other fragments can jam the face, and delay that by over 100 K.", "rev-vdW-DF2": 373.0, "r²SCAN+rVV10": 423.0, "optB88-vdW": 423.0}, {"member": "Ti(N(CH3)2)3Cp", "note": "None up to 923 K in RPBE. With shared crowding, 423 K. The precursor's carbon has no sink in the model's main runs, so any that stays shuts the face, and limits the growth by assumption. A lack of deposition by the precursor alone, or a window's upper end, is therefore no sign that it's stable. In the other limit, if its carbon can also become graphite with no barrier, which may be too easy, the precursor alone first goes on depositing at 575 °C in rev-vdW-DF2. Only bare C atoms and chains become graphite, so any other fragments can jam the face, and delay that by over 100 K.", "rev-vdW-DF2": 398.0, "r²SCAN+rVV10": 423.0, "optB88-vdW": 423.0}, {"member": "Ti(N(CH3)2)4", "note": "None up to 923 K in RPBE. Perhaps lower in rev-vdW-DF2 and optB88-vdW. Any metal from the precursor by itself grows at this compound face's rates, though it would soon cover the face, so such growth may be false. The precursor's carbon has no sink in the model's main runs, so any that stays shuts the face, and limits the growth by assumption. A lack of deposition by the precursor alone, or a window's upper end, is therefore no sign that it's stable. In the other limit, if its carbon can also become graphite with no barrier, which may be too easy, the precursor alone first goes on depositing at 150 °C in rev-vdW-DF2. Only bare C atoms and chains become graphite, so any other fragments can jam the face, and delay that by over 100 K.", "rev-vdW-DF2": 323.0, "r²SCAN+rVV10": 348.0, "optB88-vdW": 323.0}, {"member": "TiCpCl3", "note": "None up to 923 K in RPBE. The precursor's carbon has no sink in the model's main runs, so any that stays shuts the face, and limits the growth by assumption. A lack of deposition by the precursor alone, or a window's upper end, is therefore no sign that it's stable. In the other limit, if its carbon can also become graphite with no barrier, which may be too easy, the precursor alone first goes on depositing at 475 °C in rev-vdW-DF2. Only bare C atoms and chains become graphite, so any other fragments can jam the face, and delay that by over 100 K.", "rev-vdW-DF2": 623.0, "r²SCAN+rVV10": 648.0}]}, {"quantity": "the lowest temperature at which the precursor by itself goes on depositing if its carbon can also become graphite with no barrier, in K", "methods_and_checks": ["Our own mean-field simulations of thermal ALD on one face of the film, every 25 °C from 50 to 650 °C, with rate constants from plane-wave DFT: rev-vdW-DF2's structures and vibrations, and each functional's single points. Doses are 10 Pa of the precursor for 2 s and 100 Pa of each co-reactant for 10 s. optB88-vdW is close kin to rev-vdW-DF2, and RPBE has no dispersion, which can give a molecule a false barrier to landing. The model has only the film's own surface and buries free carbon only where a quantity says so, so it can miss the decomposition that ends a real window. It assumes that by-products never return, so that an uphill cycle can run, that a dose of Si or B limits itself, and that just one layer of a compound film can react in a cycle, and mixes freely. It also assumes that H and a co-reactant's own species don't crowd the precursor's, though in DFT's layers they do. Many windows rest on that, so a note gives rev-vdW-DF2's value with shared crowding where it differs. Each cycle has its own list of steps, whose choice can change a carbon-bearing precursor's growth hundreds of times, and decide whether there is any. A full layer can jam, since a step's products need their whole size in it, which can give a false lack of growth. Growth can be very sensitive to those sizes: making one residue 7% smaller cut one cycle's a hundredfold, and giving fragments that differ only in H their own sizes, in place of one, moved some onsets by over 200 K, in several functionals alike. Growth counts as the film's where it's near its composition, the precursor doesn't go on depositing with its residues, and no one foreign solid stays favoured, with over one atom a nm² of its foreign elements on the face, through all the doses (in unlimited growth, the precursor's) of the last cycle, or of most of the last ones where they swing. One usually is after some dose, so a real film may be impure. Growth doesn't count as self-limited where a longer dose of the precursor, or of a co-reactant with Al or Zn, was found to raise the deposit steeply, to several layers. All four functionals put every checked deposition from a halide, a carbonyl or RuO4 too far uphill, by about half of its enthalpy's mean size, so a lack of growth, or etching, may be false even where they agree. This model missed our pass mark against published processes (70% of each outcome right, and temperatures within 50 K, better than guessing their median and 75% in order). So did an earlier version, whose cases guided its changes. It ran at its own doses, on flat faces, and is fitted to no case, but wasn't built blind to any. Growth counted, self-limited or not, at any temperature that the paper tried, unless one foreign solid stayed favoured. The figures are rev-vdW-DF2's. Its new cases are too few for a pass. Of 6 processes that grew the metal, it grew it in 3, but all of those are just old cases with one more dose. In 6 that grew an oxide or a nitride, it grew no metal, but nothing else either. For 7 precursors, its temperatures of decomposition were a mean 219 K from the published ones (42% of the absolute temperature; +162 K with its sign), or 120 K (23%; +40 K) if their carbon can become graphite, against 85 K for guessing their median. Many of the published ones are only upper bounds, and one is disputed. On the old cases, which are no test of the changes, it grew the metal in 19 of the 24 that did (RPBE in 4, and rev-vdW-DF2 in 2 if every adsorbate crowds every other), and wrongly in 3 of the 11 that didn't. It was off by 78 K (16%; +58 K) in 18 lowest reported temperatures of growth, against 47 K for guessing, and by 267 K (50%; +255 K) in 8 of decomposition, or 126 K (24%; +37 K) with graphite, against 86 K. Temperatures outside 50 to 650 °C count as those ends, and without graphite 9 of the 15 precursors didn't decompose below 650 °C. Most of the processes that grew the metal burn the ligands of Ru, Rh or Ir, and none confirms the model's growth from a chloride, or of a silicide or an aluminide. The model also missed our pass mark on published processes for Co, Cu, Ni, Pt, W and four nitrides, with no silicide or aluminide among them. They were listed beforehand, but the model was then changed after runs on closely related cycles, and a few weren't calculated. In rev-vdW-DF2 it grew the metal in 13 of 15 that did (7 if every adsorbate crowds every other, and 4 in RPBE), though two of those were only a Cu precursor's own decomposition. The count stayed at 13 until more of nitrogen's steps were added, which made it 14, but that came after these results had been seen, so the gain is no test. It grew the metal in just 2 of 12 more that had been set aside as poorer tests. It grew a conducting nitride in 2 of 10 that did, and only from 450 °C. Of 28 that gave an oxide, another nitride or nothing, it wrongly grew the conductor in 11 (4 with that crowding), and nothing in 14. With O₂ or O₃ as the only co-reactant, all 12 processes of Co, Cu, Ni and W really gave oxides, but it gave the metal in 7. It was off by a mean 122 K (23% of the absolute temperature; +89 K with its sign) in 11 lowest reported temperatures of growth, most of all on the nitrides, against 79 K for guessing their median. In 11 temperatures of decomposition, many only bounds and none on Cu or Ni, it was off by 264 K (51%; +264 K), or 135 K (26%; +84 K) with graphite, against 66 K. Those figures count as 650 °C the 2 that didn't grow below that, and the 7 that didn't decompose (1 with graphite)."], "members": [{"member": "Ti(C6H6)2", "note": "No temperature can be given in RPBE. The precursor's carbon has no sink in the model's main runs, so any that stays shuts the face, and limits the growth by assumption. A lack of deposition by the precursor alone, or a window's upper end, is therefore no sign that it's stable. In the other limit, if its carbon can also become graphite with no barrier, which may be too easy, the precursor alone first goes on depositing at 425 °C in rev-vdW-DF2. Only bare C atoms and chains become graphite, so any other fragments can jam the face, and delay that by over 100 K.", "rev-vdW-DF2": 698.0, "r²SCAN+rVV10": 748.0, "optB88-vdW": 723.0}, {"member": "Ti(CH3)2Cp2", "note": "No temperature can be given in RPBE. The precursor's carbon has no sink in the model's main runs, so any that stays shuts the face, and limits the growth by assumption. A lack of deposition by the precursor alone, or a window's upper end, is therefore no sign that it's stable. In the other limit, if its carbon can also become graphite with no barrier, which may be too easy, the precursor alone first goes on depositing at 475 °C in rev-vdW-DF2. Only bare C atoms and chains become graphite, so any other fragments can jam the face, and delay that by over 100 K.", "rev-vdW-DF2": 748.0, "r²SCAN+rVV10": 748.0, "optB88-vdW": 723.0}, {"member": "Ti(CH3)Cl3", "note": "No temperature can be given in RPBE. The precursor's carbon has no sink in the model's main runs, so any that stays shuts the face, and limits the growth by assumption. A lack of deposition by the precursor alone, or a window's upper end, is therefore no sign that it's stable. In the other limit, if its carbon can also become graphite with no barrier, which may be too easy, the precursor alone first goes on depositing at 200 °C in rev-vdW-DF2. Only bare C atoms and chains become graphite, so any other fragments can jam the face, and delay that by over 100 K. Near or below the simulated amounts of C*, DFT's layers rebuild the face or react, so their saturation is unsure, and a real face may go on reacting.", "r²SCAN+rVV10": 523.0}, {"member": "Ti(CH3CH(CH3)O)4", "note": "No temperature can be given in r²SCAN+rVV10, optB88-vdW and RPBE. With shared crowding, none. The precursor's carbon has no sink in the model's main runs, so any that stays shuts the face, and limits the growth by assumption. A lack of deposition by the precursor alone, or a window's upper end, is therefore no sign that it's stable. In the other limit, if its carbon can also become graphite with no barrier, which may be too easy, the precursor alone first goes on depositing at 650 °C in rev-vdW-DF2. Only bare C atoms and chains become graphite, so any other fragments can jam the face, and delay that by over 100 K. Near or below the simulated amounts of O*, DFT's layers rebuild the face or react, so their saturation is unsure, and a real face may go on reacting.", "rev-vdW-DF2": 923.0}, {"member": "Ti(N(CH3)2)2Cl2", "note": "No temperature can be given in RPBE. Any metal from the precursor by itself grows at this compound face's rates, though it would soon cover the face, so such growth may be false. The precursor's carbon has no sink in the model's main runs, so any that stays shuts the face, and limits the growth by assumption. A lack of deposition by the precursor alone, or a window's upper end, is therefore no sign that it's stable. In the other limit, if its carbon can also become graphite with no barrier, which may be too easy, the precursor alone first goes on depositing at 225 °C in rev-vdW-DF2. Only bare C atoms and chains become graphite, so any other fragments can jam the face, and delay that by over 100 K.", "rev-vdW-DF2": 498.0, "r²SCAN+rVV10": 523.0, "optB88-vdW": 498.0}, {"member": "Ti(N(CH3)2)3Cp", "note": "No temperature can be given in RPBE. With shared crowding, none. The precursor's carbon has no sink in the model's main runs, so any that stays shuts the face, and limits the growth by assumption. A lack of deposition by the precursor alone, or a window's upper end, is therefore no sign that it's stable. In the other limit, if its carbon can also become graphite with no barrier, which may be too easy, the precursor alone first goes on depositing at 575 °C in rev-vdW-DF2. Only bare C atoms and chains become graphite, so any other fragments can jam the face, and delay that by over 100 K.", "rev-vdW-DF2": 848.0, "r²SCAN+rVV10": 773.0, "optB88-vdW": 723.0}, {"member": "Ti(N(CH3)2)4", "note": "No temperature can be given in RPBE. Any metal from the precursor by itself grows at this compound face's rates, though it would soon cover the face, so such growth may be false. The precursor's carbon has no sink in the model's main runs, so any that stays shuts the face, and limits the growth by assumption. A lack of deposition by the precursor alone, or a window's upper end, is therefore no sign that it's stable. In the other limit, if its carbon can also become graphite with no barrier, which may be too easy, the precursor alone first goes on depositing at 150 °C in rev-vdW-DF2. Only bare C atoms and chains become graphite, so any other fragments can jam the face, and delay that by over 100 K.", "rev-vdW-DF2": 423.0, "r²SCAN+rVV10": 448.0, "optB88-vdW": 423.0}, {"member": "TiCpCl3", "note": "No temperature can be given in RPBE. With shared crowding, 923 K. The precursor's carbon has no sink in the model's main runs, so any that stays shuts the face, and limits the growth by assumption. A lack of deposition by the precursor alone, or a window's upper end, is therefore no sign that it's stable. In the other limit, if its carbon can also become graphite with no barrier, which may be too easy, the precursor alone first goes on depositing at 475 °C in rev-vdW-DF2. Only bare C atoms and chains become graphite, so any other fragments can jam the face, and delay that by over 100 K.", "rev-vdW-DF2": 748.0, "r²SCAN+rVV10": 773.0, "optB88-vdW": 723.0}]}, {"quantity": "the width of the film's window of self-limited growth up to 400 °C, in K (25 for each temperature in it)", "methods_and_checks": ["Our own mean-field simulations of thermal ALD on one face of the film, every 25 °C from 50 to 650 °C, with rate constants from plane-wave DFT: rev-vdW-DF2's structures and vibrations, and each functional's single points. Doses are 10 Pa of the precursor for 2 s and 100 Pa of each co-reactant for 10 s. optB88-vdW is close kin to rev-vdW-DF2, and RPBE has no dispersion, which can give a molecule a false barrier to landing. The model has only the film's own surface and buries free carbon only where a quantity says so, so it can miss the decomposition that ends a real window. It assumes that by-products never return, so that an uphill cycle can run, that a dose of Si or B limits itself, and that just one layer of a compound film can react in a cycle, and mixes freely. It also assumes that H and a co-reactant's own species don't crowd the precursor's, though in DFT's layers they do. Many windows rest on that, so a note gives rev-vdW-DF2's value with shared crowding where it differs. Each cycle has its own list of steps, whose choice can change a carbon-bearing precursor's growth hundreds of times, and decide whether there is any. A full layer can jam, since a step's products need their whole size in it, which can give a false lack of growth. Growth can be very sensitive to those sizes: making one residue 7% smaller cut one cycle's a hundredfold, and giving fragments that differ only in H their own sizes, in place of one, moved some onsets by over 200 K, in several functionals alike. Growth counts as the film's where it's near its composition, the precursor doesn't go on depositing with its residues, and no one foreign solid stays favoured, with over one atom a nm² of its foreign elements on the face, through all the doses (in unlimited growth, the precursor's) of the last cycle, or of most of the last ones where they swing. One usually is after some dose, so a real film may be impure. Growth doesn't count as self-limited where a longer dose of the precursor, or of a co-reactant with Al or Zn, was found to raise the deposit steeply, to several layers. All four functionals put every checked deposition from a halide, a carbonyl or RuO4 too far uphill, by about half of its enthalpy's mean size, so a lack of growth, or etching, may be false even where they agree. This model missed our pass mark against published processes (70% of each outcome right, and temperatures within 50 K, better than guessing their median and 75% in order). So did an earlier version, whose cases guided its changes. It ran at its own doses, on flat faces, and is fitted to no case, but wasn't built blind to any. Growth counted, self-limited or not, at any temperature that the paper tried, unless one foreign solid stayed favoured. The figures are rev-vdW-DF2's. Its new cases are too few for a pass. Of 6 processes that grew the metal, it grew it in 3, but all of those are just old cases with one more dose. In 6 that grew an oxide or a nitride, it grew no metal, but nothing else either. For 7 precursors, its temperatures of decomposition were a mean 219 K from the published ones (42% of the absolute temperature; +162 K with its sign), or 120 K (23%; +40 K) if their carbon can become graphite, against 85 K for guessing their median. Many of the published ones are only upper bounds, and one is disputed. On the old cases, which are no test of the changes, it grew the metal in 19 of the 24 that did (RPBE in 4, and rev-vdW-DF2 in 2 if every adsorbate crowds every other), and wrongly in 3 of the 11 that didn't. It was off by 78 K (16%; +58 K) in 18 lowest reported temperatures of growth, against 47 K for guessing, and by 267 K (50%; +255 K) in 8 of decomposition, or 126 K (24%; +37 K) with graphite, against 86 K. Temperatures outside 50 to 650 °C count as those ends, and without graphite 9 of the 15 precursors didn't decompose below 650 °C. Most of the processes that grew the metal burn the ligands of Ru, Rh or Ir, and none confirms the model's growth from a chloride, or of a silicide or an aluminide. The model also missed our pass mark on published processes for Co, Cu, Ni, Pt, W and four nitrides, with no silicide or aluminide among them. They were listed beforehand, but the model was then changed after runs on closely related cycles, and a few weren't calculated. In rev-vdW-DF2 it grew the metal in 13 of 15 that did (7 if every adsorbate crowds every other, and 4 in RPBE), though two of those were only a Cu precursor's own decomposition. The count stayed at 13 until more of nitrogen's steps were added, which made it 14, but that came after these results had been seen, so the gain is no test. It grew the metal in just 2 of 12 more that had been set aside as poorer tests. It grew a conducting nitride in 2 of 10 that did, and only from 450 °C. Of 28 that gave an oxide, another nitride or nothing, it wrongly grew the conductor in 11 (4 with that crowding), and nothing in 14. With O₂ or O₃ as the only co-reactant, all 12 processes of Co, Cu, Ni and W really gave oxides, but it gave the metal in 7. It was off by a mean 122 K (23% of the absolute temperature; +89 K with its sign) in 11 lowest reported temperatures of growth, most of all on the nitrides, against 79 K for guessing their median. In 11 temperatures of decomposition, many only bounds and none on Cu or Ni, it was off by 264 K (51%; +264 K), or 135 K (26%; +84 K) with graphite, against 66 K. Those figures count as 650 °C the 2 that didn't grow below that, and the 7 that didn't decompose (1 with graphite)."], "members": [{"member": "Ti(C6H6)2", "note": "The precursor's carbon has no sink in the model's main runs, so any that stays shuts the face, and limits the growth by assumption. A lack of deposition by the precursor alone, or a window's upper end, is therefore no sign that it's stable. In the other limit, if its carbon can also become graphite with no barrier, which may be too easy, the precursor alone first goes on depositing at 425 °C in rev-vdW-DF2. Only bare C atoms and chains become graphite, so any other fragments can jam the face, and delay that by over 100 K. Near or below the simulated amounts of Si*, DFT's layers rebuild the face or react, so their saturation is unsure, and a real face may go on reacting.", "rev-vdW-DF2": 0.0, "r²SCAN+rVV10": 0.0, "optB88-vdW": 0.0, "RPBE": 0.0}, {"member": "Ti(CH3)2Cp2", "note": "The precursor's carbon has no sink in the model's main runs, so any that stays shuts the face, and limits the growth by assumption. A lack of deposition by the precursor alone, or a window's upper end, is therefore no sign that it's stable. In the other limit, if its carbon can also become graphite with no barrier, which may be too easy, the precursor alone first goes on depositing at 475 °C in rev-vdW-DF2. Only bare C atoms and chains become graphite, so any other fragments can jam the face, and delay that by over 100 K. Near or below the simulated amounts of Si*, DFT's layers rebuild the face or react, so their saturation is unsure, and a real face may go on reacting.", "rev-vdW-DF2": 0.0, "r²SCAN+rVV10": 0.0, "optB88-vdW": 0.0, "RPBE": 0.0}, {"member": "Ti(CH3)Cl3", "note": "The precursor's carbon has no sink in the model's main runs, so any that stays shuts the face, and limits the growth by assumption. A lack of deposition by the precursor alone, or a window's upper end, is therefore no sign that it's stable. In the other limit, if its carbon can also become graphite with no barrier, which may be too easy, the precursor alone first goes on depositing at 200 °C in rev-vdW-DF2. Only bare C atoms and chains become graphite, so any other fragments can jam the face, and delay that by over 100 K. Near or below the simulated amounts of C* and Si*, DFT's layers rebuild the face or react, so their saturation is unsure, and a real face may go on reacting.", "rev-vdW-DF2": 0.0, "r²SCAN+rVV10": 0.0, "optB88-vdW": 0.0, "RPBE": 0.0}, {"member": "Ti(CH3CH(CH3)O)4", "note": "The precursor's carbon has no sink in the model's main runs, so any that stays shuts the face, and limits the growth by assumption. A lack of deposition by the precursor alone, or a window's upper end, is therefore no sign that it's stable. In the other limit, if its carbon can also become graphite with no barrier, which may be too easy, the precursor alone first goes on depositing at 650 °C in rev-vdW-DF2. Only bare C atoms and chains become graphite, so any other fragments can jam the face, and delay that by over 100 K. Near or below the simulated amounts of O* and Si*, DFT's layers rebuild the face or react, so their saturation is unsure, and a real face may go on reacting.", "rev-vdW-DF2": 0.0, "r²SCAN+rVV10": 0.0, "optB88-vdW": 0.0, "RPBE": 0.0}, {"member": "Ti(N(CH3)2)2Cl2", "note": "Any metal from the precursor by itself grows at this compound face's rates, though it would soon cover the face, so such growth may be false. The precursor's carbon has no sink in the model's main runs, so any that stays shuts the face, and limits the growth by assumption. A lack of deposition by the precursor alone, or a window's upper end, is therefore no sign that it's stable. In the other limit, if its carbon can also become graphite with no barrier, which may be too easy, the precursor alone first goes on depositing at 225 °C in rev-vdW-DF2. Only bare C atoms and chains become graphite, so any other fragments can jam the face, and delay that by over 100 K. Near or below the simulated amounts of Si*, DFT's layers rebuild the face or react, so their saturation is unsure, and a real face may go on reacting.", "rev-vdW-DF2": 0.0, "r²SCAN+rVV10": 0.0, "optB88-vdW": 0.0, "RPBE": 0.0}, {"member": "Ti(N(CH3)2)3Cp", "note": "The precursor's carbon has no sink in the model's main runs, so any that stays shuts the face, and limits the growth by assumption. A lack of deposition by the precursor alone, or a window's upper end, is therefore no sign that it's stable. In the other limit, if its carbon can also become graphite with no barrier, which may be too easy, the precursor alone first goes on depositing at 575 °C in rev-vdW-DF2. Only bare C atoms and chains become graphite, so any other fragments can jam the face, and delay that by over 100 K. Near or below the simulated amounts of Si*, DFT's layers rebuild the face or react, so their saturation is unsure, and a real face may go on reacting.", "rev-vdW-DF2": 0.0, "r²SCAN+rVV10": 0.0, "optB88-vdW": 0.0, "RPBE": 0.0}, {"member": "Ti(N(CH3)2)4", "note": "Any metal from the precursor by itself grows at this compound face's rates, though it would soon cover the face, so such growth may be false. The precursor's carbon has no sink in the model's main runs, so any that stays shuts the face, and limits the growth by assumption. A lack of deposition by the precursor alone, or a window's upper end, is therefore no sign that it's stable. In the other limit, if its carbon can also become graphite with no barrier, which may be too easy, the precursor alone first goes on depositing at 150 °C in rev-vdW-DF2. Only bare C atoms and chains become graphite, so any other fragments can jam the face, and delay that by over 100 K. Near or below the simulated amounts of Si*, DFT's layers rebuild the face or react, so their saturation is unsure, and a real face may go on reacting.", "rev-vdW-DF2": 0.0, "r²SCAN+rVV10": 0.0, "optB88-vdW": 0.0, "RPBE": 0.0}, {"member": "TiBr4", "note": "Near or below the simulated amounts of C* and Si*, DFT's layers rebuild the face or react, so their saturation is unsure, and a real face may go on reacting.", "rev-vdW-DF2": 0.0, "r²SCAN+rVV10": 0.0, "optB88-vdW": 0.0, "RPBE": 0.0}, {"member": "TiCl4", "note": "Near or below the simulated amounts of C* and Si*, DFT's layers rebuild the face or react, so their saturation is unsure, and a real face may go on reacting.", "rev-vdW-DF2": 0.0, "r²SCAN+rVV10": 0.0, "optB88-vdW": 0.0, "RPBE": 0.0}, {"member": "TiCpCl3", "note": "The precursor's carbon has no sink in the model's main runs, so any that stays shuts the face, and limits the growth by assumption. A lack of deposition by the precursor alone, or a window's upper end, is therefore no sign that it's stable. In the other limit, if its carbon can also become graphite with no barrier, which may be too easy, the precursor alone first goes on depositing at 475 °C in rev-vdW-DF2. Only bare C atoms and chains become graphite, so any other fragments can jam the face, and delay that by over 100 K. Near or below the simulated amounts of Si*, DFT's layers rebuild the face or react, so their saturation is unsure, and a real face may go on reacting.", "rev-vdW-DF2": 0.0, "r²SCAN+rVV10": 0.0, "optB88-vdW": 0.0, "RPBE": 0.0}, {"member": "TiF4", "note": "TiF3 leaves as fast as its vapour pressure in the model allows at 375 to 400 °C in r²SCAN+rVV10; 325 to 350 °C in optB88-vdW. That rate is an upper bound, and the pressure can be several powers of ten off, so any etching, onset or end of growth there is unsure. Near or below the simulated amounts of C* and Si*, DFT's layers rebuild the face or react, so their saturation is unsure, and a real face may go on reacting.", "rev-vdW-DF2": 0.0, "r²SCAN+rVV10": 0.0, "optB88-vdW": 0.0, "RPBE": 0.0}, {"member": "TiI4", "note": "Near or below the simulated amounts of Si*, DFT's layers rebuild the face or react, so their saturation is unsure, and a real face may go on reacting.", "rev-vdW-DF2": 0.0, "r²SCAN+rVV10": 0.0, "optB88-vdW": 0.0, "RPBE": 0.0}], "agreement": {"margin": 25.0, "all methods but RPBE": {"on_each_member's_sign": {"agree": 0, "disagree": 0, "too_close_to_tell": 12}, "on_each_pair's_order": {"agree": 0, "disagree": 0, "too_close_to_tell": 66}}, "all methods": {"on_each_member's_sign": {"agree": 0, "disagree": 0, "too_close_to_tell": 12}, "on_each_pair's_order": {"agree": 0, "disagree": 0, "too_close_to_tell": 66}}, "r²SCAN+rVV10 against rev-vdW-DF2": {"on_each_member's_sign": {"agree": 0, "disagree": 0, "too_close_to_tell": 12}, "on_each_pair's_order": {"agree": 0, "disagree": 0, "too_close_to_tell": 66}, "mean_difference": 0.0, "mean_absolute_difference_as_percent_of_the_mean_size": null, "mean_absolute_difference_in_changes_between_members_as_percent_of_their_mean_size": null}, "optB88-vdW against rev-vdW-DF2": {"on_each_member's_sign": {"agree": 0, "disagree": 0, "too_close_to_tell": 12}, "on_each_pair's_order": {"agree": 0, "disagree": 0, "too_close_to_tell": 66}, "mean_difference": 0.0, "mean_absolute_difference_as_percent_of_the_mean_size": null, "mean_absolute_difference_in_changes_between_members_as_percent_of_their_mean_size": null}, "RPBE against rev-vdW-DF2": {"on_each_member's_sign": {"agree": 0, "disagree": 0, "too_close_to_tell": 12}, "on_each_pair's_order": {"agree": 0, "disagree": 0, "too_close_to_tell": 66}, "mean_difference": 0.0, "mean_absolute_difference_as_percent_of_the_mean_size": null, "mean_absolute_difference_in_changes_between_members_as_percent_of_their_mean_size": null}}}]}